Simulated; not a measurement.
{"property": "binding of a point defect to a dislocation", "host": "W", "host_structure": "bcc", "dislocation": "1/2⟨111⟩ screw dislocation", "burgers_vector": "1/2⟨111⟩, 2.73 Å long", "line": "⟨111⟩", "defect": "interstitial O", "series": ["Interstitials at the 1/2⟨111⟩ screw dislocation in W, by defect", "Interstitial O at the dislocations of W, by dislocation", "Interstitial O at the 1/2⟨111⟩ screw dislocation in bcc elements, by host"], "definition": "The defect's energy in the perfect crystal less that at its best place found at the core, each over the same cell without it, so that a positive value means attraction. The defect is defined by the atoms added and removed, and may take any shape.", "cell": "A periodic cell of 693 atoms, 8.2 Å long along the line, has two straight dislocations of opposite sign. Each lies 24 Å from the nearest other, and the cell was strained to cancel its mean normal stresses across the line, which leaves shear stresses of up to 0.2 GPa. One dislocation takes the defect.", "method": "Plane-wave PAW DFT in our DFT code, at 0 K, with no vibrations or spin–orbit coupling. Every run has a cutoff of 330 eV (the middle of its fade, and below the program's default for many elements), with our DFT code's larger frozen core for W, and Gaussian smearing of 0.25 eV. PBEsol relaxed the structures, at its own lattice. The values in r²SCAN and RPBE are single points on those, scaled to each one's own volume. Each supercell's energy follows our DFT code's search for lower electronic states, magnetic ones included. The reference is a perfect supercell of 216 atoms with the same length along the line. Forces are under 0.02 eV/Å, with the atoms over 11 Å across the line from the defect held, on a 1×1×2 k-mesh that is shifted by a quarter step. Half-shifted meshes of 2×2×8 and 3×3×8 in the two cells, run from the same moments with no new search, change PBEsol's binding by -0.04 eV, which is added to each method's value. They also decide between places within 0.08 eV.", "search": "At the core the learned potential PET-MAD made 80 relaxations, from unlike hollows and other places and from random leaps. DFT relaxed 3 structures: the lowest of those. The perfect crystal was searched likewise, with 4 in DFT.", "known_errors": "This kind of calculation narrowly missed its check against measurements. r²SCAN gave 9 of 13 bindings within a factor of 1.5 (median error 18%), while H in Al, N in Fe, O in Ta and Ag in Al were 36 to 70% too weak. Differences between like cases had 13 of 16 signs right, but a median error of 53%, where 50% was allowed. That covers only the hosts Al, Fe, Ni, Cu, Ag, Ta and W. In a test with embedded-atom potentials, this cell bound a vacancy 0% more strongly in W and 6% more strongly in Fe than a cell over twice as wide. In 5 DFT repeats, a line at least half as long again changed the binding by 0.015 eV (3%) on average. In 11 random cases, a search twice as wide and from another seed changed none by over 0.03 eV (3%). On nine bindings in Al, Cu, Mo and W, eight of them in smaller cells, r²SCAN in VASP differed by 0.012 eV (2%) on average, and by at most 0.035 eV (9%). On 27 in Al, Nb and Ta it differed by 0.029 eV (4%) on average, and most for Fe, whose moments differed too: by 0.12 eV (14%) in Ta, and by 0.23 eV in Nb, where our DFT code found no binding. In 58 tests of r²SCAN, PBEsol and RPBE on small cells, these settings gave forces within 0.5% of those at 600 eV with the default cores.", "binding_energy_eV": {"PBEsol": 1.84, "r²SCAN": 1.83, "RPBE": 1.64}, "agreement": "All find attraction. They span 0.20 eV, or 11% of their mean size.", "by_place": {"about": "PBEsol's binding at each unlike place that it relaxed, on the relaxations' mesh, plus the finer meshes' change of the best place's binding. So the other rows can be 0.1 eV off.", "columns": ["x from the core's middle (Å)", "y", "the clean site's volume (% over the crystal's)", "nearest atoms", "binding (eV)"], "rows": [[1.3, 0.7, 2.8, "6 W at 2.11–2.19 Å", 1.84], [1.3, 1.8, 2.4, "5 W at 2.00–2.06 Å", 1.81]]}, "structures_in_PBEsol": {"about": "Of the main states. Atoms are given in Å from the guest, with z along the line, and at the core y normal to {110}. The crystal's nearest neighbours are 2.73 Å apart. An interstitial's clean site is the six nearest atoms of the clean cell. A Löwdin charge depends on its basis, and suits only a comparison of the two places.", "clean_core": {"atoms_unlike_the_crystal's_by_common_neighbour_analysis_in_2.73_ang_of_line": {"other": 3}}, "at_the_core": {"ang_from_the_core's_middle": 1.5, "clean_site's_Voronoi_volume_percent_over_the_crystal's": 2.8, "nearest_atoms": "6 W at 2.11–2.19 Å", "host_atoms_that_moved_over_0.3_bonds": 0, "Lowdin_charge_e": -0.56, "moment_added_to_the_cell_muB": 0.0, "atoms": ["O 0.00 0.00 0.00", "W -0.03 -1.68 -1.28", "W -1.47 0.82 1.29", "W 1.37 0.85 1.39", "W 1.41 0.75 -1.43", "W -1.36 0.79 -1.51", "W 0.01 -1.57 1.53", "W 0.00 3.05 -0.08", "W 2.64 -1.53 0.06", "W -2.66 -1.54 0.01", "W 2.60 3.01 0.55", "W 3.90 0.74 -0.58", "W -0.01 3.02 2.66", "W 2.61 -1.52 -2.67", "W 1.30 -3.76 0.66", "W -2.61 3.01 -0.65", "W -1.32 -3.80 -0.52", "W -3.95 0.76 0.53", "W -2.63 -1.52 -2.72", "W -2.63 -1.52 2.74"]}, "in_the_perfect_crystal": {"nearest_atoms": "4 W at 1.94–1.95 Å", "host_atoms_that_moved_over_0.3_bonds": 0, "Lowdin_charge_e": -0.46, "moment_added_to_the_cell_muB": 0.0, "atoms": ["O 0.00 0.00 0.00", "W 1.11 -0.60 -1.47", "W -1.77 -0.60 0.53", "W 1.08 -0.64 1.48", "W -0.35 1.84 -0.51", "W -1.62 -0.58 -2.30", "W -0.30 1.70 2.32", "W -0.31 -2.84 -0.46", "W 2.31 1.70 0.48", "W -2.90 1.67 -1.36", "W -0.30 1.67 -3.19", "W -2.89 1.68 1.38", "W -1.59 -0.56 3.20", "W 2.28 1.68 -2.27", "W -0.31 -2.81 2.28", "W 2.29 -2.81 0.46", "W 3.58 -0.57 -0.44"]}}, "run_times": ["PBEsol relaxation of the host alone in the dipole's cell, with a search for lower electronic states, in our DFT code (693 atoms): 180 s on one H200.", "a search of a defect's sites and shapes, with the learned potential PET-MAD, 2 runs (216 to 693 atoms): 247 to 359 s each on 16 vCPUs (AMD EPYC, Intel Xeon).", "PBEsol relaxation of the defect in the dipole's cell, with a search for lower electronic states, in our DFT code, 2 runs (694 atoms): 175 to 176 s each on one H200.", "PBEsol relaxation of the defect in the dipole's cell, with a search for lower electronic states, in our DFT code (694 atoms): 189 s on one H100.", "PBEsol single point of the host alone in the dipole's cell, on a finer mesh, in our DFT code (693 atoms): 131 s on one H100.", "PBEsol single point of the defect in the dipole's cell, on a finer mesh, in our DFT code (694 atoms): 136 s on one H100.", "PBEsol single point of the defect in the dipole's cell, on a finer mesh, in our DFT code (694 atoms): 112 s on one H200.", "r²SCAN single point of the defect in the dipole's cell, with a search for lower electronic states, in our DFT code (694 atoms): 267 s on one H100.", "r²SCAN single point of the host alone in the dipole's cell, with a search for lower electronic states, in our DFT code (693 atoms): 254 s on one H200.", "RPBE single point of the defect in the dipole's cell, with a search for lower electronic states, in our DFT code (694 atoms): 147 s on one H200.", "RPBE single point of the host alone in the dipole's cell, with a search for lower electronic states, in our DFT code (693 atoms): 140 s on one H200.", "PBEsol relaxation of the host alone in the perfect supercell, with a search for lower electronic states, in our DFT code (216 atoms): 1,036 s on 8 vCPUs (AMD EPYC).", "PBEsol relaxation of the defect in the perfect supercell, with a search for lower electronic states, in our DFT code, 4 runs (217 atoms): 1,566 to 1,770 s each on 8 vCPUs (AMD EPYC).", "PBEsol single point of the host alone in the perfect supercell, on a finer mesh, in our DFT code (216 atoms): 25 s on one H200.", "PBEsol single point of the defect in the perfect supercell, on a finer mesh, in our DFT code (217 atoms): 27 s on one H100.", "r²SCAN single point of the defect in the perfect supercell, with a search for lower electronic states, in our DFT code (217 atoms): 2,417 s on 8 vCPUs (AMD EPYC).", "r²SCAN single point of the host alone in the perfect supercell, with a search for lower electronic states, in our DFT code (216 atoms): 1,299 s on 8 vCPUs (AMD EPYC).", "RPBE single point of the defect in the perfect supercell, with a search for lower electronic states, in our DFT code (217 atoms): 1,381 s on 8 vCPUs (AMD EPYC).", "RPBE single point of the host alone in the perfect supercell, with a search for lower electronic states, in our DFT code (216 atoms): 767 s on 8 vCPUs (AMD EPYC)."]}